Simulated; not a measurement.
{"formula": "RaTe2", "space_group": "C2/c", "property": "electric field gradients and quadrupole couplings", "method": {"name": "r²SCAN+rVV10", "program": "dft", "known_error": "In our tests on 74 crystals, 83 quadrupole couplings of various elements lay typically 10% from the measured ones, and within 25% four times in five, though small ones can be far off."}, "notes": ["The gradients are for atoms at rest. Vzz is the tensor's principal value of largest size.", "Spin–orbit coupling is left out, which can move the gradients at and beside Te. In our tests it moved some heavy elements' by next to nothing, and Bi's in Bi₂Se₃ by over half.", "We haven't compared a gradient at Ra with measurement, so the known error doesn't cover it.", "The remaining notes are on the crystal's structure and ground state.", "Nearly all the compounds of Ra from which the hull is built are copies of like elements' compounds, so a missing competing phase is likelier than usual.", "Without spin–orbit coupling, a narrow gap in r²SCAN+rVV10 of a compound of Sb, Te, Hg or Tl can be too wide as well as too narrow.", "With spin–orbit coupling a gap in r²SCAN+rVV10 is usually too narrow, so it needn't be nearer the real one than the gap without."], "values": {"sites": {"Ra": {"Vzz_1e21_V_per_m2": -5.19, "asymmetry": 0.52, "Vzz_axis": "at 20° to its shortest bond (to Te)"}, "Te": {"Vzz_1e21_V_per_m2": 78.7, "asymmetry": 0.13}}}, "structure": {"cell": {"a": 10.875, "b": 5.334, "c": 10.07, "beta": 117.46}, "sites": [["Ra", "4e", 0, 0.1153, 0.25], ["Te", "8f", 0.1538, 0.3851, 0.0314]], "relaxed_in": "r²SCAN+rVV10", "starting_structure": "a guess, made by putting other elements into another crystal's structure, with its cell estimated from like compounds, by learned potentials and a fit to DFT's volumes"}, "ground_state": {"method": "r²SCAN+rVV10", "program": "dft", "energy_above_hull_meV_per_atom": 31, "magnetic_order": "none"}, "notes_on_the_results": {"notes": ["The remaining notes are on the crystal's structure and ground state.", "Another structure of this formula, one built by analogy with a form of BaTe₂, in space group I4/mcm, lies 22 meV per atom below the crystal."]}, "run_times": {"this_property": ["r²SCAN+rVV10 single point with electric field gradients (6 atoms, 192 k-points): 37 s on 4 vCPUs (Intel Xeon)."]}}